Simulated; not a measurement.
{"material": "Pnma SrCaSn(001) on P3₁21 Se(10-10)", "family": "junctions of semiconductors and insulators", "design": {"substrate": "Se", "film": "SrCaSn", "fit": 1}, "method": "Our DFT code. r²SCAN+rVV10 with PAW at 480 eV and a dipole correction, on two stoichiometric slabs that meet at one interface, in vacuum. A metal's slab is about 12 Å thick, and another's about 18 to 22 Å, or less in the densest crystals. The learned potential PET-MAD, with D3, thins the strained film, relaxes each slab's far face, and searches the placings of a few stored endings. It moves a magnetic metal, and some other magnets, only as a whole, and those thin as a usual metal does. For up to three pairs of endings, DFT then relaxes up to 6 Å on each side of the interface, with the rest of the film rigid, and the same atoms of each slab alone. The values are those of the pair with the highest work of separation less the cost of its two cuts, which is the potential's less what the bare slabs gain in DFT. Band edges are the unstrained bulk crystals' in HSE06, plus spin–orbit shifts from r²SCAN in VASP where an element is as heavy as Cu (in a magnet, only with Se, Br, Te or I). They are lined up by the atoms' potentials in each slab's middle, and followed to the interface along any field there. Where a metal's carriers enter r²SCAN's own bands, they are read just behind the relaxed atoms. The crystals were relaxed once beforehand in VASP's r²SCAN+rVV10, and PET-MAD ranked their faces.", "check_against_measurements": {"summary": "The valence offsets were compared with published measurements on 103 pairs, whatever face was measured, and the conduction offsets on 40, many of them derived from measured gaps. They were 0.91 and 0.93 eV off (root mean square). Half of the valence offsets were within 0.38 eV, but 19 missed by over 1 eV, and the worst by 3.9 eV. Sorted afterwards, those with a face that is said to be made neutral by a partly filled plane, or with a warning of a field, did no better than predicting no change, and those with a gap of over 6 eV were about 1.2 eV off. The work and the dipole are unchecked. About a fifth of the library was added after this comparison: most of its magnets, ordered alloys and semimetals, every crystal of over 24 atoms, and those with Pr, Nd or a noble gas.", "properties": {"valence offset": {"bar": "missed, with a mean error in a change of 0.92 eV, against a bar of 0.35 and 1.76 for predicting no change", "least_change_taken_as_resolved": "0.95 eV"}, "conduction offset": {"bar": "missed, with a mean error in a change of 0.70 eV, against a bar of 0.35 and 1.42 for predicting no change", "least_change_taken_as_resolved": "0.95 eV"}}}, "no_result": "In the learned potential PET-MAD the two crystals' atoms mix at once, so the search found no abrupt interface.", "run_times": ["r²SCAN+rVV10 potentials and edges of a bulk crystal in our DFT code, 2 runs (3 to 12 atoms): 11 to 14 s each on 16 vCPUs (AMD EPYC, Intel Xeon).", "HSE06 band edges of a bulk crystal in our DFT code, 2 runs (3 to 12 atoms): 12 to 14 s each on 16 vCPUs (AMD EPYC)."]}